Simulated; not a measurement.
{"title": "A molecule parts over two of the surface's atoms (the etchant: HCl; the proton's relay: none; the surface: GaAs(100)-(2×2), ending in As dimers with one H each; the earlier steps: 1 × HCl on one As; the atoms to which its halves are drawn: Ga and AsH₂)", "sort": "a molecule parts over two of the surface's atoms", "series": [{"series": "A molecule parts over two of the surface's atoms (the etchant: HCl; the proton's relay: none; the earlier steps: 1 × HCl on one anion; the atoms to which its halves are drawn: a cation and AsH₂)", "what_changes": "the surface and its site", "here": "GaAs(100)-(2×2), ending in As dimers with one H each; Ga and AsH₂"}, {"series": "A molecule parts over two of the surface's atoms (the etchant: HX; the proton's relay: none; the surface: GaAs(100)-(2×2), ending in As dimers with one H each; the earlier steps: 1 × HX on one As; the atoms to which its halves are drawn: Ga and AsH₂)", "what_changes": "the halogen X", "here": "Cl"}], "method": "The structures were to be converged with r²SCAN+rVV10 on a slab, in the DFT code, after any search for them with a learned potential.", "no_result": "The step wasn't searched, since the relaxed surface has no open Ga and AsH₂ side by side at the reacting atom. That is a limit of the search, and doesn't show that the step can't happen.", "run_times": ["search for the lowest product with the learned potential PET-MAD and D3(BJ) (82 atoms): 266 s on 16 vCPUs (AMD EPYC).", "r²SCAN+rVV10 relaxation, with the learned potential PET-MAD choosing the steps, 2 runs (80 to 82 atoms): 122 to 181 s each on 16 vCPUs (Intel Xeon).", "r²SCAN+rVV10 single point, with a search for lower electronic states, 2 runs (80 to 82 atoms): 145 to 323 s each on 16 vCPUs (AMD EPYC, Intel Xeon).", "r²SCAN+rVV10 relaxation of a molecule in the DFT code, with the learned potential PET-MAD choosing the steps (2 atoms): 11 s on 8 vCPUs (AMD EPYC).", "r²SCAN+rVV10 single point of a molecule in the DFT code, with a search for lower electronic states (2 atoms): 14 s on 8 vCPUs (AMD EPYC).", "relaxations with the learned potential PET-MAD and D3(BJ) (82 atoms): 141 s on 8 vCPUs (AMD EPYC)."]}